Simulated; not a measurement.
{"reaction": "Hf(CH3O)(MeCp)2(CH3) + C6H5OH → Hf(OC6H5)(CH3O)(MeCp)(CH3) + MeCpH", "site": "C6H5OH stands for a phenolic hydroxyl. The surface is an oxidised carbon mask, or a resist.", "what": "Exchange. It breaks Hf–C and H–O, and makes Hf–O and H–C.", "abbreviations": {"MeCpH": "1-methylcyclopentadiene, C6H8", "MeCp": "methylcyclopentadienyl, C6H7"}, "about": "In area-selective deposition, unwanted growth often starts at a few sites or flaws of the surface that should stay bare. This is one first reaction at such a site, of a precursor, a fragment of one, an inhibitor, a co-reactant or a by-product. The second reactant is a small molecule that stands for one site of a surface, and its other groups only cap the bonds that would go on into the solid. It's free in the gas, so it lacks the solid's stiffness, crowding and neighbouring sites, and a cap that bends round and binds can set a value or a trend. Each molecule is taken as a monomer, though some dimerise, as many of Al's do. The entropies and rates are those of two free molecules, so they don't give a chance of sticking to a surface. The reaction was listed by rule, so the same pair may react faster in another way, and its molecules may never have been made. A complex may be held by a cap, and needn't be the lowest. Formulas show which atoms were joined at the start, and no multiple bonds.", "method": {"program": "PySCF 2.15.1, in Gaussian basis sets with density fitting. Elements beyond Kr have scalar-relativistic core potentials, and lighter ones no relativity.", "search": "The learned potential OrbMol-v2 searched each molecule's shapes, conformers and spins. It sought the path from random guesses with the bonds half made, and by drawing the free molecules together, and followed each saddle down on both sides. Isomers of one complex are taken to interconvert freely.", "structures": "The lowest few forms of each molecule and the lowest path's saddles were relaxed in ωB97X-D3(BJ), in def2-TZVP with def2-SVP on C and H. So were that path's intermediates, and the reactants' complex and the deepest one where the potential binds them by over 34 kJ/mol, in one whole spin. That functional also gave the harmonic vibrations (by finite differences), the dipoles, the Mayer bond orders and the Hirshfeld charges, whose free atoms are spherical, spin-restricted Hartree–Fock ones.", "energies": "Single points on those structures in def2-TZVPD, with no counterpoise correction. ωB97M-V is the main method, and each molecule has the spin that is lowest in it. Open shells are unrestricted, and so is a singlet saddle, pair's complex or molecule with a partly filled d shell, where ωB97X-D3(BJ) finds that lower. Those states were tested for stability only in that functional, from which the others start. The d⁰ molecules of Cr, Ru and Os were tested too, unless a doubt says otherwise, but are taken as open shells only where all four functionals prefer that by 8 kJ/mol or more, since exact exchange favours it. Other singlet molecules are restricted and untested. r²SCAN has no exact exchange, and usually puts barriers too low. Spin–orbit coupling is left out, but for the levels of free O, OH and halogen atoms, which are from separate first-order PBE0 runs in our DFT code.", "thermal_terms": "Ideal gases at 1 bar, of rigid rotors with unscaled harmonic vibrations, each in one conformer. The entropy of modes under about 100 cm⁻¹ is damped by Grimme's formula. All the methods share these terms.", "rates": "Transition-state theory from the free reactants over each saddle, with Eckart's tunnelling. That is in series with their meeting, as hard spheres 5 Å across, and with the products' parting, by detailed balance with such a meeting (or for a single product, with its falling apart at kT/h). They're forward rates, in the limit of high pressure, with any complex in a steady state. An error of 10 kJ/mol changes one eightfold at 300 °C. The shared entropies' error can be tenfold too, and isn't in the spread."}, "known_errors": ["Against measurements on small molecules, ωB97M-V missed three of our five marks. Its reaction enthalpies are off by 7 kJ/mol on average (8%) in 27 cases with no transition metal, which passed, and by 20 (24%) in 14 with one, which missed. Its 16 rates of abstraction are off threefold on average, which passed. Its 12 other rates are off twentyfold, and their changes between like cases by 106%, which missed. The worst are its only two of transition metals: Ti(NMe2)4 with NH3 is ten million times too slow, for no known reason, and Fe(CO)4 with H2, which changes spin, 20,000 times too fast. Its 20 activation energies are off by 7 kJ/mol (42%), which missed. In that order CCSD(T), which lacks that Ti case, is off by 6%, 16%, elevenfold, eightfold and 21%. Four more cases have no calculated rate. Nearly all the rates are of silanes and germanes, and none is of Mo, W, Ru, Rh or Ir, nor of an exchange between centres, a silylation, an addition to an oxo or a transfer of O.", "In 47 random cases with a rate, most of them small, a separate search from other random starts gave one over ten times higher in 1 (2%), by 300,000 times, and over ten times lower in 2.", "DFT refines only the potential's lowest saddle for a stage, unless that fails. ", "No site's model was checked against a measurement on a surface. So a small difference between two sites may be chance."], "molecules": {"Hf(CH3O)(MeCp)2(CH3)": {"spin": "singlet", "reacting_bonds": ["Hf–C 2.50 Å, order 0.37; summed over that group's 5 donor atoms, 1.63"], "charges_e": ["Hf +0.56"], "dipole_D": 1.67, "symmetry_number": 1}, "C6H5OH": {"spin": "singlet", "reacting_bonds": ["H–O 0.96 Å, order 0.96"], "dipole_D": 1.35, "symmetry_number": 1}, "Hf(OC6H5)(CH3O)(MeCp)(CH3)": {"spin": "singlet", "reacting_bonds": ["Hf–O 1.97 Å, order 0.94"], "charges_e": ["Hf +0.69"], "dipole_D": 2.22, "symmetry_number": 1}, "MeCpH": {"spin": "singlet", "reacting_bonds": ["H–C 1.11 Å, order 0.92"], "dipole_D": 0.74, "symmetry_number": 1}}, "reaction_enthalpy_at_298_K_kJ_mol": {"ωB97M-V": -9.1, "PW6B95-D3(BJ)": -1.0, "PBE0-D3(BJ)": -12.2, "r²SCAN-D4": -18.2, "range": "17.2 kJ/mol, 170% of their mean size", "signs": "too near zero to tell"}, "of_which_zero_point_kJ_mol": -8.4, "reaction_entropy_at_298_K_J_mol_K": 35.1, "ωB97M-V_reaction_free_energy_at_1_bar_kJ_mol": {"100 °C": -21.1, "200 °C": -22.9, "300 °C": -24.5, "400 °C": -25.8}, "paths": [{"whole_spin": "singlet", "tries": 224, "path": "The lowest found. A lower one may exist.", "stages": [{"saddle_between": "the reactants' complex and the products' complex, by descents on the potential, whose saddle is like this one", "imaginary_mode_cm-1": "1222i", "enthalpy_over_the_free_reactants_at_298_K_kJ_mol": {"ωB97M-V": 52.7, "PW6B95-D3(BJ)": 60.8, "PBE0-D3(BJ)": 44.6, "r²SCAN-D4": 35.6, "range": "25.2 kJ/mol, 52% of their mean size", "signs": "agree"}, "of_which_zero_point_kJ_mol": -13.4, "entropy_at_298_K_J_mol_K": -187.9, "parting": ["Hf–C 2.70 Å, order 0.30; summed over that group's 5 donor atoms, 0.54", "H–O 1.21 Å, order 0.42"], "forming": ["Hf–O 2.15 Å, order 0.50", "H–C 1.43 Å, order 0.45"], "charge_on_the_first_reactants_atoms_e": -0.02, "structure_Å": "Hf 0.00 0.00 0.00; C -0.01 0.30 2.22; H 0.66 -0.47 2.65; H -0.98 0.22 2.74; H 0.42 1.28 2.49; C -1.36 -4.49 -2.47; H -1.82 -4.92 -1.57; H -2.16 -4.09 -3.11; H -0.87 -5.31 -3.02; C -0.36 -3.42 -2.12; C -0.24 -2.16 -2.68; H -0.88 -1.75 -3.46; C 0.88 -1.49 -2.08; H 1.31 -0.54 -2.41; C 1.46 -2.36 -1.14; H 2.35 -2.16 -0.54; C 0.64 -3.53 -1.07; H 0.91 -4.46 -0.57; C -3.36 0.84 1.05; H -4.20 1.54 0.92; H -2.97 0.97 2.07; H -3.75 -0.18 0.96; C -2.30 1.12 0.02; C -1.30 2.13 0.11; H -1.14 2.78 0.96; C -0.57 2.15 -1.11; H 0.27 2.80 -1.34; C -1.08 1.12 -1.94; H -0.73 0.86 -2.93; C -2.15 0.49 -1.23; H -2.74 -0.35 -1.60; C 3.04 1.11 -0.56; H 2.89 2.09 -1.05; H 3.52 0.44 -1.29; H 3.73 1.25 0.28; O 1.83 0.59 -0.12; O -0.78 -1.95 0.46; H -0.20 -2.80 -0.18; C -2.00 -2.34 0.95; C -3.02 -2.69 0.06; H -2.82 -2.66 -1.01; C -4.27 -3.07 0.56; H -5.07 -3.34 -0.14; C -4.50 -3.10 1.93; H -5.49 -3.39 2.32; C -3.47 -2.76 2.81; H -3.65 -2.78 3.89; C -2.22 -2.38 2.33; H -1.40 -2.12 3.00"}], "lowest_complexes_found": [{"what": "the reactants' complex", "enthalpy_over_the_free_reactants_at_298_K_kJ_mol": {"ωB97M-V": -42.2, "PW6B95-D3(BJ)": -40.8, "PBE0-D3(BJ)": -41.9, "r²SCAN-D4": -40.4, "range": "1.8 kJ/mol, 4% of their mean size", "signs": "agree"}, "entropy_at_298_K_J_mol_K": -186.8, "parting": ["Hf–C 2.49 Å, order 0.39; summed over that group's 5 donor atoms, 1.69", "H–O 0.98 Å, order 0.88"], "forming": ["Hf–O 3.90 Å, order 0.05", "H–C 3.05 Å, order 0.00"], "charge_on_the_first_reactants_atoms_e": 0.08}]}], "rates": {"°C": [100, 200, 300, 400], "log10_rate_constant_cm3_per_molecule_and_s": {"ωB97M-V": [-23.3, -21.9, -21.0, -20.3], "PW6B95-D3(BJ)": [-24.4, -22.8, -21.7, -20.9], "PBE0-D3(BJ)": [-22.2, -21.0, -20.2, -19.6], "r²SCAN-D4": [-20.9, -20.0, -19.4, -18.9], "range": [3.5, 2.8, 2.3, 2.0]}, "ωB97M-V_log10_chance_per_collision": [-13.7, -12.4, -11.5, -10.8], "ωB97M-V_limited_at_300_°C_by": "a saddle", "ωB97M-V_tunnelling_factor_at_the_highest_saddle": [2.9, 1.9, 1.5, 1.4]}, "doubts": ["Some of these results are doubtful; see the notes after them."], "notes_on_the_results": {"doubts": ["On the potential the singlet saddle's descent towards the reactants stops in a strained form, about 48 kJ/mol over them. The way between the two wasn't sought, so the barrier may be higher."]}, "run_times": ["search over shapes, conformers and spins, with the learned potential OrbMol-v2, 2 runs (35 to 36 atoms): 148 to 297 s each on 16 vCPUs (AMD EPYC, Intel Xeon).", "ωB97X-D3(BJ) relaxations and vibrations, and single points in four functionals, in PySCF, 2 runs (35 to 36 atoms): 6,053 to 8,254 s each on 16 vCPUs (AMD EPYC).", "search over shapes, conformers and spins, with the learned potential OrbMol-v2, 2 runs (13 to 14 atoms): 27 to 37 s each on 4 vCPUs (AMD EPYC).", "ωB97X-D3(BJ) relaxations and vibrations, and single points in four functionals, in PySCF, 2 runs (13 to 14 atoms): 354 to 454 s each on 4 vCPUs (AMD EPYC, Intel Xeon).", "search for a reaction's path, with the learned potential OrbMol-v2 (49 atoms): 5,088 s on 16 vCPUs (AMD EPYC).", "ωB97X-D3(BJ) saddle search and vibrations, and single points in four functionals, in PySCF (49 atoms): 12,019 s on 32 vCPUs (AMD EPYC).", "ωB97X-D3(BJ) relaxation of a complex, its vibrations, and single points in four functionals, in PySCF (49 atoms): 20,150 s on 32 vCPUs (Intel Xeon).", "search for a reaction's path, with the learned potential OrbMol-v2 (49 atoms): 3,116 s on 32 vCPUs (AMD EPYC)."]}